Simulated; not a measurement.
{"series": "Adsorption of the hydrogen halides on hydroxylated tetragonal SrTiO₃(001), SrO-ended, with 3.3 OH that bridge two Sr and 3.3 lattice OH per nm²", "what_changes": "the halogen", "about": "These values are gathered from the members' own records, and the series may have further members that aren't given here. A pair of members is compared in the methods that have both. The methods disagree on it if two put it in opposite orders, each by more than any stated margin, and it's otherwise too close to tell if one is within that margin. Signs are counted likewise. A percentage is null where the mean size is within the margin. Agreement between methods doesn't show that they're right.", "quantities": [{"quantity": "adsorption energy, in eV", "methods_and_checks": ["Plane-wave PAW DFT, with one adsorbate in a periodic slab's cell. A learned potential proposed the poses, r²SCAN+rVV10 relaxed the best, and the other functionals took its lowest structure, which they relaxed again on metals and left as it was elsewhere, so another form may be lower in them. Each value is for the lowest structure found in which the adsorbate stays whole, counted from the clean slab and the free adsorbate, and is negative for binding. A member that reacted in every start, or in effect in its lowest structure, is missing. Reactions weren't searched for and no barrier was calculated, so a member with no remark on a lower product may be only metastable too. Members can also differ in their cell, as each one's coverage shows, and unlike surfaces in their slab's thickness and in how fully they're ended."], "members": [{"member": "HCl", "note": "0.8 per nm²; Cl partly bonded to the surface's Sr at 3.43 Å; counted from a metastable form of the clean slab; its class is unchecked against measurements; its own record has a doubt. ", "r²SCAN+rVV10": -0.31, "rev-vdW-DF2": -0.25, "RPBE-D3": -0.2, "HSE06-D3": -0.32, "ωB97M-V": -0.3}, {"member": "HBr", "note": "0.8 per nm²; Br bonded to the surface's Sr at 3.51 Å; counted from a metastable form of the clean slab; the search also met a lower product of a reaction, at -2.34 eV in r²SCAN+rVV10; its class is unchecked against measurements", "r²SCAN+rVV10": -0.4, "rev-vdW-DF2": -0.33, "RPBE-D3": -0.29, "HSE06-D3": -0.44, "ωB97M-V": -0.38}], "agreement": {"margin": 0.05, "all methods": {"on_each_member's_sign": {"agree": 2, "disagree": 0}, "on_each_pair's_order": {"agree": 1, "disagree": 0}}, "rev-vdW-DF2 against r²SCAN+rVV10": {"on_each_member's_sign": {"agree": 2, "disagree": 0}, "on_each_pair's_order": {"agree": 1, "disagree": 0}, "mean_difference": 0.065, "mean_absolute_difference_as_percent_of_the_mean_size": 18.3, "mean_absolute_difference_in_changes_between_members_as_percent_of_their_mean_size": 11.1}, "RPBE-D3 against r²SCAN+rVV10": {"on_each_member's_sign": {"agree": 2, "disagree": 0}, "on_each_pair's_order": {"agree": 1, "disagree": 0}, "mean_difference": 0.11, "mean_absolute_difference_as_percent_of_the_mean_size": 31.0, "mean_absolute_difference_in_changes_between_members_as_percent_of_their_mean_size": 0.0}, "HSE06-D3 against r²SCAN+rVV10": {"on_each_member's_sign": {"agree": 2, "disagree": 0}, "on_each_pair's_order": {"agree": 1, "disagree": 0}, "mean_difference": -0.025, "mean_absolute_difference_as_percent_of_the_mean_size": 7.0, "mean_absolute_difference_in_changes_between_members_as_percent_of_their_mean_size": 33.3}, "ωB97M-V against r²SCAN+rVV10": {"on_each_member's_sign": {"agree": 2, "disagree": 0}, "on_each_pair's_order": {"agree": 1, "disagree": 0}, "mean_difference": 0.015, "mean_absolute_difference_as_percent_of_the_mean_size": 4.2, "mean_absolute_difference_in_changes_between_members_as_percent_of_their_mean_size": 11.1}}}]}